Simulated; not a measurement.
{"material": "P-4m2 InGaSb₂(100) [zincblende (110)] on Pmc2₁ ScAlN₂(100) [wurtzite (11-20)]", "family": "junctions of semiconductors and insulators", "design": {"substrate": "ScAlN2", "film": "InGaSb2", "fit": 1}, "method": "One abrupt interface between two stoichiometric slabs in vacuum, at 0 K, with the film strained to the substrate. Indices are on the axes of each space group's standard setting. Each crystal was relaxed beforehand in r²SCAN+rVV10 in VASP. The learned potential PET-MAD ranked its faces and endings, and with D3 chose the arrangement, and but for magnetic metals and some other magnets set the film's thinning and inner displacements and each slab's far face, which DFT holds as they are. r²SCAN+rVV10 in our DFT code (PAW, 480 eV, dipole correction) relaxed up to 6 Å on each side of the interface, and the same atoms of each slab alone, for up to three pairs of endings. The values are those of the pair with the highest work of separation less the cost of its two cuts, which is the potential's less what the bare slabs gain in DFT. Band edges are those of the unstrained bulk crystals in HSE06, plus any spin–orbit shift from r²SCAN in VASP, lined up by the atoms' potentials in each slab's middle, and followed to the interface along any field there.", "check_against_measurements": {"summary": "The valence offsets were compared with published measurements on 103 pairs, whatever face was measured, and the conduction offsets on 40, many of them derived from measured gaps. They were 0.91 and 0.93 eV off (root mean square). Half of the valence offsets were within 0.38 eV, but 19 missed by over 1 eV, and the worst by 3.9 eV. Sorted afterwards, those with a face that is said to be made neutral by a partly filled plane, or with a warning of a field, did no better than predicting no change, and those with a gap of over 6 eV were about 1.2 eV off. The work and the dipole are unchecked. About a fifth of the library was added after this comparison: most of its magnets, ordered alloys and semimetals, every crystal of over 24 atoms, and those with Pr, Nd or a noble gas.", "properties": {"valence offset": {"bar": "missed, with a mean error in a change of 0.92 eV, against a bar of 0.35 and 1.76 for predicting no change", "least_change_taken_as_resolved": "0.95 eV"}, "conduction offset": {"bar": "missed, with a mean error in a change of 0.70 eV, against a bar of 0.35 and 1.42 for predicting no change", "least_change_taken_as_resolved": "0.95 eV"}}}, "warnings": ["Under this face, ScAlN₂'s ordered cell has planes with unlike shares of Sc and Al, where a random alloy's are alike. So its bare levels and the values belong to this ordering and ending, and needn't be the alloy's.", "Under this face, InGaSb₂'s ordered cell has planes with unlike shares of In and Ga, where a random alloy's are alike. So its bare levels and the values belong to this ordering and ending, and needn't be the alloy's.", "ScAlN₂ is a small ordered cell, which stands for a crystal whose mixed atoms are usually disordered. Its gap and band edges may differ from a random one's by a few tenths of an eV.", "InGaSb₂ is a small ordered cell, which stands for a crystal whose mixed atoms are usually disordered. Its gap and band edges may differ from a random one's by a few tenths of an eV.", "Nothing tests how far the two crystals would react in time, or whether this interface could be grown. Other faces, endings or oxygen contents can give very different values."], "caution": "Some of these results are doubtful; see the notes after them.", "substrate": {"formula": "ScAlN2", "space_group": "Pmc2_1", "lattice_lengths_A": [3.322, 5.916, 4.934], "face": "(100)", "cells_in_the_ending": 1, "outer_planes_before_relaxing": "Sc₂N₂, Al₂N₂ at 1.7 Å", "on_the_relaxed_bare_face": "each element's outermost atom lies at a depth of 0.0 Å for Sc, 0.1 Å for N and 1.7 Å for Al", "hse06_gap_eV": 4.21, "r2scan_rvv10_gap_without_spin_orbit_coupling_eV": 3.37, "spin_orbit_coupling_included": false, "bare_ionisation_energy_eV": 3.92, "bare_electron_affinity_eV": -0.29}, "film": {"formula": "InGaSb2", "space_group": "P-4m2", "lattice_lengths_A": [4.445, 4.445, 6.388], "face": "(100)", "cells_in_the_ending": 1, "outer_planes_before_relaxing": "GaSb, InSb at 2.2 Å", "on_the_relaxed_bare_face": "each element's outermost atom lies at a depth of 0.0 Å for Sb, 0.8 Å for Ga and 2.4 Å for In", "note": "The lattice lengths are the unstrained crystal's, and the bare levels the strained film's.", "hse06_gap_eV": 0.11, "r2scan_rvv10_gap_without_spin_orbit_coupling_eV": 0.06, "spin_orbit_coupling_included": true, "bare_ionisation_energy_eV": 4.61, "bare_electron_affinity_eV": 4.5}, "fit": "4 cells of InGaSb₂(100) on 4 of ScAlN₂(100), with [011] along [01-1], in 116.7 Å² and 272 atoms; the film is strained by +4.2% and −1.4% in the plane and −0.4% along its normal", "values": {"valence_offset_eV": 1.87, "conduction_offset_eV": -2.22, "work_of_separation_J_per_m2": 0.89, "shortest_distance_across_A": 1.96, "interface_dipole_eV": 2.56, "alignment": "straddling (type I), with the lower conduction edge in InGaSb₂ and the higher valence edge in InGaSb₂"}, "standard_errors": {"work_of_separation_J_per_m2": 0.01, "valence_offset_eV": 0.27, "conduction_offset_eV": 0.27, "interface_dipole_eV": 1.19, "shortest_distance_across_A": 0.02}, "definitions": {"valence_offset_eV": "The film's valence edge less the substrate's.", "conduction_offset_eV": "The film's conduction edge less the substrate's.", "work_of_separation_J_per_m2": "The energy to part the interface into two relaxed slabs, with the film still strained.", "shortest_distance_across_A": "The shortest distance between an atom of the substrate and one of the film.", "interface_dipole_eV": "How far joining raises the film's levels against the substrate's, from where a common vacuum level puts them.", "standard_errors": "Rough allowances for tied endings, a field in a slab, charge in r²SCAN's bands or a semimetal's gap on the k-mesh. They aren't statistical, and leave out the method's own error."}, "search": ["the learned potential PET-MAD, with D3's dispersion, relaxed 64 placings of 4 pairs of endings, and has a work of separation of 0.85 J/m² for this one", "ScAlN₂ ends, before relaxing and in one cell of its face, in Sc₂N₂, Al₂N₂ at 1.7 Å", "InGaSb₂ ends, before relaxing and in one cell of its face, in GaSb, InSb at 2.2 Å", "ScAlN₂'s indices are on its ordered cell's axes, and its (100) is the (11-20) face of its parent wurtzite", "InGaSb₂'s indices are on its ordered cell's axes, and its (100) is the (110) face of its parent zincblende"], "other_endings": ["in the same DFT with ScAlN₂ ending in Al₂N₂, Sc₂N₂ at 1.7 Å, which ranks 0.02 J/m² behind: valence offset +2.41 eV, conduction offset −1.69 eV, dipole +0.19 eV and work of separation 0.88 J/m², with a bare ionisation energy of 6.83 eV for ScAlN₂ and Ga–N nearest across (its joined cell's furthest atom, of Ga, moved 1.05 Å)", "in the same DFT with ScAlN₂ ending in Al₂N₂, Sc₂N₂ at 1.7 Å and InGaSb₂ ending in InSb, GaSb at 2.2 Å, which ranks 0.19 J/m² behind: valence offset +2.57 eV, conduction offset −1.53 eV, dipole +0.20 eV and work of separation 0.71 J/m², with a bare ionisation energy of 6.83 eV for ScAlN₂, a bare ionisation energy of 4.47 eV for InGaSb₂ and In–N nearest across (its joined cell's furthest atom, of In, moved 0.82 Å)", "another pair of endings ties with the first, in this ranking or in the potential's alone, so its values could have come first"], "bonding": "shortest distance across 1.96 Å (Ga–N, the film's atom first); contacts within 1.17 times their covalent radii and 0.7 Å of both atoms' shortest: Ga–N 2.6 per nm² at 1.96–2.21 Å, Sb–N 1.7 per nm² at 2.11–2.14 Å, Sb–Sc 3.4 per nm² at 2.82–3.44 Å, Ga–Sc 3.4 per nm² at 2.85–2.90 Å", "structure": {"cell_A": [[4.934, 5.916, 0.0], [-9.868, 11.831, 0.0], [0.0, 0.0, 53.76]], "symbols": "Al Al N N Sc Sc N N Al Al N N Sc Sc N N Al Al N N Sc Sc N N Al Al N N Sc Sc N N Al Al N N Sc Sc N N Al Al N N Sc Sc N N Al Al N N Sc Sc N N Al Al N N Sc Sc N N Al Al N N Sc Sc N N Al Al N N Sc Sc N N Al Al N N Sc Sc N N Al Al N N Sc Sc N N Al Al N N Sc Sc N N Al Al N N Sc Sc N N Al Al N N Sc Sc N N Al Al N N Sc Sc N N Al Al N N Sc Sc N N Al Al N N Sc Sc N N Al Al N N Sc Sc N N Al Al N N Sc Sc N N Al Al N N Sc Sc N N Al Al N N Sc Sc N N Al Al N N Sc Sc N N Al Al N N Sc Sc N N In Sb Ga Sb In Sb Ga Sb In Sb Ga Sb In Sb Ga Sb In Sb Ga Sb In Sb Ga Sb In Sb Ga Sb In Sb Ga Sb In Sb Ga Sb In Sb Ga Sb In Sb Ga Sb In Sb Ga Sb In Sb Ga Sb In Sb Ga Sb In Sb Ga Sb In Sb Ga Sb In Sb Ga Sb In Sb Ga Sb In Sb Ga Sb In Sb Ga Sb", "substrate_atoms": 192, "positions_from_the_learned_potential_A": [[-2.3, 9.6, 6.97], [-4.77, 8.14, 6.97], [-0.55, 9.75, 6.66], [-3.02, 8.0, 6.66], [-0.01, 10.83, 8.28], [-2.48, 6.92, 8.27], [-2.8, 10.73, 8.36], [-0.34, 7.02, 8.36], [-2.38, 9.81, 10.02], [-4.85, 7.94, 10.02], [-0.5, 9.72, 9.96], [-2.96, 8.03, 9.96], [-0.0, 10.79, 11.64], [-2.47, 6.95, 11.64], [-2.77, 10.75, 11.64], [-0.31, 7.0, 11.64], [-2.38, 9.82, 13.3], [-4.84, 7.93, 13.3], [-0.5, 9.7, 13.3], [-2.96, 8.05, 13.3], [-0.0, 10.79, 14.96], [-2.47, 6.95, 14.96], [-2.77, 10.75, 14.96], [-0.31, 7.0, 14.96], [-2.38, 9.82, 16.63], [-4.84, 7.93, 16.63], [-0.5, 9.7, 16.63], [-2.96, 8.05, 16.63], [-0.0, 10.79, 18.29], [-2.47, 6.95, 18.29], [-2.77, 10.75, 18.29], [-0.31, 7.0, 18.29], [-2.38, 9.82, 19.95], [-4.84, 7.93, 19.95], [-0.5, 9.7, 19.95], [-2.96, 8.05, 19.95], [-0.05, 10.79, 21.61], [-2.49, 6.95, 21.62], [-2.75, 10.78, 21.65], [-0.32, 7.02, 21.64], [-2.39, 9.91, 23.35], [-4.81, 7.96, 23.26], [-0.51, 9.77, 23.39], [-2.92, 8.11, 23.29], [0.29, 10.84, 24.94], [-2.61, 7.11, 25.0], [-3.02, 10.75, 25.05], [-0.43, 6.94, 24.94], [-7.23, 9.6, 6.97], [-4.77, 14.06, 6.97], [-5.48, 9.75, 6.66], [-3.02, 13.91, 6.66], [-4.95, 10.83, 8.28], [-2.48, 12.83, 8.27], [-7.74, 10.73, 8.36], [-5.27, 7.02, 8.36], [-7.31, 9.81, 10.02], [-4.85, 13.86, 10.02], [-5.43, 9.72, 9.96], [-2.96, 13.94, 9.96], [-4.94, 10.79, 11.64], [-2.47, 12.87, 11.64], [-7.71, 10.75, 11.64], [-5.24, 7.0, 11.64], [-7.31, 9.82, 13.3], [-4.84, 13.84, 13.3], [-5.43, 9.7, 13.3], [-2.96, 13.96, 13.3], [-4.94, 10.79, 14.96], [-2.47, 12.87, 14.96], [-7.71, 10.75, 14.96], [-5.24, 7.0, 14.96], [-7.31, 9.82, 16.63], [-4.84, 13.84, 16.63], [-5.43, 9.7, 16.63], [-2.96, 13.96, 16.63], [-4.94, 10.79, 18.29], [-2.47, 12.87, 18.29], [-7.71, 10.75, 18.29], [-5.24, 7.0, 18.29], [-7.31, 9.82, 19.95], [-4.84, 13.84, 19.95], [-5.43, 9.7, 19.95], [-2.96, 13.96, 19.95], [-4.92, 10.82, 21.61], [-2.43, 12.89, 21.61], [-7.74, 10.76, 21.5], [-5.21, 7.01, 21.64], [-7.34, 9.85, 23.1], [-4.89, 13.9, 23.09], [-5.46, 9.7, 23.29], [-2.99, 13.99, 23.27], [-5.29, 10.74, 25.02], [-3.17, 12.92, 24.99], [-7.71, 11.12, 24.4], [-4.89, 7.02, 24.95], [2.63, 3.69, 6.97], [0.17, 2.23, 6.97], [-5.48, 15.67, 6.66], [-7.95, 13.91, 6.66], [-4.95, 16.75, 8.28], [-7.41, 12.83, 8.27], [2.13, 4.82, 8.36], [-5.27, 12.93, 8.36], [2.55, 3.89, 10.02], [0.09, 2.03, 10.02], [-5.43, 15.63, 9.96], [-7.9, 13.94, 9.96], [-4.94, 16.71, 11.64], [-7.4, 12.87, 11.64], [2.16, 4.83, 11.64], [-5.24, 12.92, 11.64], [2.56, 3.9, 13.3], [0.09, 2.01, 13.3], [-5.43, 15.62, 13.3], [-7.9, 13.96, 13.3], [-4.94, 16.71, 14.96], [-7.4, 12.87, 14.96], [2.16, 4.83, 14.96], [-5.24, 12.92, 14.96], [2.56, 3.9, 16.63], [0.09, 2.01, 16.63], [-5.43, 15.62, 16.63], [-7.9, 13.96, 16.63], [-4.94, 16.71, 18.29], [-7.4, 12.87, 18.29], [2.16, 4.83, 18.29], [-5.24, 12.92, 18.29], [2.56, 3.9, 19.95], [0.09, 2.01, 19.95], [-5.43, 15.62, 19.95], [-7.9, 13.96, 19.95], [-4.96, 16.74, 21.59], [-7.46, 12.87, 21.63], [2.18, 4.88, 21.59], [-5.3, 12.93, 21.53], [2.55, 3.99, 23.25], [0.1, 2.04, 23.29], [-5.44, 15.68, 23.34], [-7.91, 14.07, 23.3], [-4.7, 16.79, 24.92], [-7.18, 13.01, 24.88], [2.02, 5.02, 24.77], [-5.16, 12.73, 24.56], [-2.3, 3.69, 6.97], [0.17, 8.14, 6.97], [-0.55, 3.84, 6.66], [1.92, 8.0, 6.66], [-0.01, 4.91, 8.28], [2.46, 6.92, 8.27], [-2.8, 4.82, 8.36], [-0.34, 1.1, 8.36], [-2.38, 3.89, 10.02], [0.09, 7.94, 10.02], [-0.5, 3.8, 9.96], [1.97, 8.03, 9.96], [-0.0, 4.88, 11.64], [2.46, 6.95, 11.64], [-2.77, 4.83, 11.64], [-0.31, 1.09, 11.64], [-2.38, 3.9, 13.3], [0.09, 7.93, 13.3], [-0.5, 3.78, 13.3], [1.97, 8.05, 13.3], [-0.0, 4.88, 14.96], [2.46, 6.95, 14.96], [-2.77, 4.83, 14.96], [-0.31, 1.09, 14.96], [-2.38, 3.9, 16.63], [0.09, 7.93, 16.63], [-0.5, 3.78, 16.63], [1.97, 8.05, 16.63], [-0.0, 4.88, 18.29], [2.46, 6.95, 18.29], [-2.77, 4.83, 18.29], [-0.31, 1.09, 18.29], [-2.38, 3.9, 19.95], [0.09, 7.93, 19.95], [-0.5, 3.78, 19.95], [1.97, 8.05, 19.95], [0.02, 4.9, 21.58], [2.45, 6.99, 21.64], [-2.83, 4.83, 21.53], [-0.3, 1.1, 21.65], [-2.42, 3.92, 23.12], [0.01, 7.95, 23.31], [-0.55, 3.78, 23.21], [1.91, 8.06, 23.38], [-0.48, 4.89, 24.89], [2.34, 7.04, 25.08], [-2.63, 5.09, 24.6], [-0.41, 1.15, 25.02], [-5.09, 12.37, 46.37], [-4.35, 14.97, 47.1], [-3.12, 15.24, 44.74], [-7.27, 11.9, 44.69], [-5.53, 12.25, 42.48], [-4.54, 14.89, 42.48], [-3.07, 15.23, 40.26], [-7.22, 11.89, 40.27], [-5.53, 12.25, 38.05], [-4.54, 14.89, 38.05], [-3.07, 15.23, 35.84], [-7.22, 11.89, 35.84], [-5.53, 12.25, 33.62], [-4.54, 14.89, 33.62], [-3.04, 15.19, 31.48], [-7.37, 11.86, 31.59], [-5.66, 12.24, 29.49], [-4.5, 14.75, 29.33], [-3.44, 15.1, 26.91], [-7.36, 11.64, 27.4], [-3.86, 7.94, 46.37], [-3.11, 10.53, 47.1], [-1.89, 10.8, 44.74], [-6.04, 7.46, 44.69], [-4.29, 7.81, 42.48], [-3.31, 10.45, 42.48], [-1.84, 10.79, 40.26], [-5.99, 7.46, 40.27], [-4.29, 7.81, 38.05], [-3.31, 10.45, 38.05], [-1.84, 10.79, 35.84], [-5.99, 7.46, 35.84], [-4.29, 7.81, 33.62], [-3.31, 10.45, 33.62], [-1.87, 10.8, 31.37], [-5.94, 7.44, 31.34], [-4.18, 7.76, 29.14], [-3.44, 10.48, 29.16], [-2.18, 10.72, 26.82], [-5.85, 7.37, 26.81], [-2.63, 3.5, 46.37], [-1.88, 6.1, 47.1], [-0.66, 6.36, 44.74], [0.13, 8.94, 44.69], [1.88, 9.29, 42.48], [-2.07, 6.02, 42.48], [-0.61, 6.36, 40.26], [0.18, 8.94, 40.27], [1.88, 9.29, 38.05], [-2.07, 6.02, 38.05], [-0.61, 6.36, 35.84], [0.18, 8.94, 35.84], [1.88, 9.29, 33.62], [-2.07, 6.02, 33.62], [-0.6, 6.41, 31.36], [0.16, 8.98, 31.47], [-2.95, 3.59, 29.43], [-1.84, 6.12, 28.95], [-0.07, 6.86, 26.9], [0.19, 9.35, 27.32], [3.54, 4.98, 46.37], [-0.65, 1.66, 47.1], [0.58, 1.93, 44.74], [1.36, 4.51, 44.69], [3.11, 4.86, 42.48], [-0.84, 1.58, 42.48], [0.63, 1.92, 40.26], [1.41, 4.5, 40.27], [3.11, 4.86, 38.05], [-0.84, 1.58, 38.05], [0.63, 1.92, 35.84], [1.41, 4.5, 35.84], [3.11, 4.86, 33.62], [-0.84, 1.58, 33.62], [0.57, 1.94, 31.37], [1.4, 4.52, 31.33], [3.23, 4.77, 29.18], [-0.91, 1.6, 29.06], [0.42, 1.69, 26.74], [1.67, 4.28, 26.73]], "relaxed_positions_A": [[-2.3, 9.6, 6.97], [-4.77, 8.14, 6.97], [-0.55, 9.75, 6.66], [-3.02, 8.0, 6.66], [-0.01, 10.83, 8.28], [-2.48, 6.92, 8.27], [-2.8, 10.73, 8.36], [-0.34, 7.02, 8.36], [-2.38, 9.81, 10.02], [-4.85, 7.94, 10.02], [-0.5, 9.72, 9.96], [-2.96, 8.03, 9.96], [-0.0, 10.79, 11.64], [-2.47, 6.95, 11.64], [-2.77, 10.75, 11.64], [-0.31, 7.0, 11.64], [-2.38, 9.82, 13.3], [-4.84, 7.93, 13.3], [-0.5, 9.7, 13.3], [-2.96, 8.05, 13.3], [-0.0, 10.79, 14.96], [-2.47, 6.95, 14.96], [-2.77, 10.75, 14.96], [-0.31, 7.0, 14.96], [-2.38, 9.82, 16.63], [-4.84, 7.93, 16.63], [-0.5, 9.7, 16.63], [-2.96, 8.05, 16.63], [-0.0, 10.79, 18.29], [-2.47, 6.95, 18.29], [-2.77, 10.75, 18.29], [-0.31, 7.0, 18.29], [-2.38, 9.82, 19.95], [-4.84, 7.93, 19.95], [-0.5, 9.7, 19.95], [-2.96, 8.05, 19.95], [-0.02, 10.78, 21.64], [-2.48, 6.96, 21.64], [-2.77, 10.77, 21.65], [-0.31, 7.03, 21.62], [-2.39, 9.9, 23.37], [-4.78, 7.94, 23.28], [-0.49, 9.78, 23.4], [-2.89, 8.1, 23.3], [0.31, 10.85, 24.97], [-2.49, 7.09, 25.03], [-3.06, 10.76, 25.03], [-0.37, 6.9, 24.85], [-7.23, 9.6, 6.97], [-4.77, 14.06, 6.97], [-5.48, 9.75, 6.66], [-3.02, 13.91, 6.66], [-4.95, 10.83, 8.28], [-2.48, 12.83, 8.27], [-7.74, 10.73, 8.36], [-5.27, 7.02, 8.36], [-7.31, 9.81, 10.02], [-4.85, 13.86, 10.02], [-5.43, 9.72, 9.96], [-2.96, 13.94, 9.96], [-4.94, 10.79, 11.64], [-2.47, 12.87, 11.64], [-7.71, 10.75, 11.64], [-5.24, 7.0, 11.64], [-7.31, 9.82, 13.3], [-4.84, 13.84, 13.3], [-5.43, 9.7, 13.3], [-2.96, 13.96, 13.3], [-4.94, 10.79, 14.96], [-2.47, 12.87, 14.96], [-7.71, 10.75, 14.96], [-5.24, 7.0, 14.96], [-7.31, 9.82, 16.63], [-4.84, 13.84, 16.63], [-5.43, 9.7, 16.63], [-2.96, 13.96, 16.63], [-4.94, 10.79, 18.29], [-2.47, 12.87, 18.29], [-7.71, 10.75, 18.29], [-5.24, 7.0, 18.29], [-7.31, 9.82, 19.95], [-4.84, 13.84, 19.95], [-5.43, 9.7, 19.95], [-2.96, 13.96, 19.95], [-4.93, 10.81, 21.64], [-2.42, 12.87, 21.61], [-7.76, 10.74, 21.49], [-5.2, 6.99, 21.64], [-7.34, 9.81, 23.09], [-4.92, 13.87, 23.06], [-5.47, 9.65, 23.28], [-3.02, 13.96, 23.24], [-5.31, 10.68, 25.03], [-3.23, 12.92, 24.97], [-7.75, 11.03, 24.4], [-4.86, 7.03, 24.97], [2.63, 3.69, 6.97], [0.17, 2.23, 6.97], [-5.48, 15.67, 6.66], [-7.95, 13.91, 6.66], [-4.95, 16.75, 8.28], [-7.41, 12.83, 8.27], [2.13, 4.82, 8.36], [-5.27, 12.93, 8.36], [2.55, 3.89, 10.02], [0.09, 2.03, 10.02], [-5.43, 15.63, 9.96], [-7.9, 13.94, 9.96], [-4.94, 16.71, 11.64], [-7.4, 12.87, 11.64], [2.16, 4.83, 11.64], [-5.24, 12.92, 11.64], [2.56, 3.9, 13.3], [0.09, 2.01, 13.3], [-5.43, 15.62, 13.3], [-7.9, 13.96, 13.3], [-4.94, 16.71, 14.96], [-7.4, 12.87, 14.96], [2.16, 4.83, 14.96], [-5.24, 12.92, 14.96], [2.56, 3.9, 16.63], [0.09, 2.01, 16.63], [-5.43, 15.62, 16.63], [-7.9, 13.96, 16.63], [-4.94, 16.71, 18.29], [-7.4, 12.87, 18.29], [2.16, 4.83, 18.29], [-5.24, 12.92, 18.29], [2.56, 3.9, 19.95], [0.09, 2.01, 19.95], [-5.43, 15.62, 19.95], [-7.9, 13.96, 19.95], [-4.97, 16.73, 21.6], [-7.47, 12.85, 21.62], [2.15, 4.88, 21.57], [-5.32, 12.91, 21.5], [2.51, 3.95, 23.2], [0.07, 2.01, 23.3], [-5.47, 15.65, 23.29], [-7.93, 14.02, 23.26], [-4.74, 16.71, 24.92], [-7.2, 12.93, 24.85], [1.93, 4.94, 24.74], [-5.2, 12.66, 24.49], [-2.3, 3.69, 6.97], [0.17, 8.14, 6.97], [-0.55, 3.84, 6.66], [1.92, 8.0, 6.66], [-0.01, 4.91, 8.28], [2.46, 6.92, 8.27], [-2.8, 4.82, 8.36], [-0.34, 1.1, 8.36], [-2.38, 3.89, 10.02], [0.09, 7.94, 10.02], [-0.5, 3.8, 9.96], [1.97, 8.03, 9.96], [-0.0, 4.88, 11.64], [2.46, 6.95, 11.64], [-2.77, 4.83, 11.64], [-0.31, 1.09, 11.64], [-2.38, 3.9, 13.3], [0.09, 7.93, 13.3], [-0.5, 3.78, 13.3], [1.97, 8.05, 13.3], [-0.0, 4.88, 14.96], [2.46, 6.95, 14.96], [-2.77, 4.83, 14.96], [-0.31, 1.09, 14.96], [-2.38, 3.9, 16.63], [0.09, 7.93, 16.63], [-0.5, 3.78, 16.63], [1.97, 8.05, 16.63], [-0.0, 4.88, 18.29], [2.46, 6.95, 18.29], [-2.77, 4.83, 18.29], [-0.31, 1.09, 18.29], [-2.38, 3.9, 19.95], [0.09, 7.93, 19.95], [-0.5, 3.78, 19.95], [1.97, 8.05, 19.95], [-0.01, 4.89, 21.61], [2.43, 6.99, 21.65], [-2.8, 4.82, 21.56], [-0.33, 1.09, 21.63], [-2.38, 3.92, 23.2], [0.03, 7.96, 23.3], [-0.51, 3.77, 23.26], [1.93, 8.05, 23.38], [-0.32, 4.86, 24.98], [2.27, 6.94, 25.07], [-2.61, 5.06, 24.68], [-0.45, 1.08, 24.98], [-5.2, 12.38, 46.3], [-4.46, 14.98, 47.04], [-3.23, 15.24, 44.67], [-7.38, 11.91, 44.63], [-5.63, 12.26, 42.42], [-4.65, 14.89, 42.41], [-3.18, 15.24, 40.2], [-7.33, 11.9, 40.2], [-5.63, 12.26, 37.99], [-4.65, 14.89, 37.98], [-3.18, 15.24, 35.77], [-7.33, 11.9, 35.77], [-5.63, 12.26, 33.56], [-4.65, 14.89, 33.55], [-3.15, 15.19, 31.4], [-7.51, 11.88, 31.56], [-5.76, 12.29, 29.5], [-4.63, 14.81, 29.29], [-3.46, 15.06, 26.9], [-7.46, 11.63, 27.41], [-3.97, 7.94, 46.3], [-3.22, 10.54, 47.04], [-2.0, 10.81, 44.67], [-6.15, 7.47, 44.63], [-4.4, 7.82, 42.42], [-3.42, 10.46, 42.41], [-1.95, 10.8, 40.2], [-6.1, 7.46, 40.2], [-4.4, 7.82, 37.99], [-3.42, 10.46, 37.98], [-1.95, 10.8, 35.77], [-6.1, 7.46, 35.77], [-4.4, 7.82, 33.56], [-3.42, 10.46, 33.55], [-1.96, 10.82, 31.31], [-6.04, 7.46, 31.27], [-4.22, 7.77, 29.1], [-3.57, 10.52, 29.14], [-2.26, 10.83, 26.82], [-5.87, 7.47, 26.76], [-2.74, 3.51, 46.3], [-1.99, 6.1, 47.04], [-0.76, 6.37, 44.67], [0.02, 8.95, 44.63], [1.77, 9.3, 42.42], [-2.18, 6.02, 42.41], [-0.71, 6.36, 40.2], [0.07, 8.94, 40.2], [1.77, 9.3, 37.99], [-2.18, 6.02, 37.98], [-0.71, 6.36, 35.77], [0.07, 8.94, 35.77], [1.77, 9.3, 33.56], [-2.18, 6.02, 33.55], [-0.7, 6.4, 31.29], [0.07, 8.99, 31.39], [-3.11, 3.63, 29.29], [-1.91, 6.13, 28.89], [0.15, 6.82, 26.99], [-0.14, 9.35, 27.32], [3.43, 4.99, 46.3], [-0.75, 1.67, 47.04], [0.47, 1.93, 44.67], [1.25, 4.51, 44.63], [3.0, 4.86, 42.42], [-0.95, 1.58, 42.41], [0.52, 1.93, 40.2], [1.3, 4.51, 40.2], [3.0, 4.86, 37.99], [-0.95, 1.58, 37.98], [0.52, 1.93, 35.77], [1.3, 4.51, 35.77], [3.0, 4.86, 33.56], [-0.95, 1.58, 33.55], [0.43, 1.95, 31.27], [1.3, 4.51, 31.26], [3.01, 4.8, 29.0], [-1.08, 1.61, 28.97], [0.36, 1.64, 26.68], [2.34, 3.67, 26.41]], "largest_force_eV_per_A": 0.061}, "notes_on_the_results": {"warnings": ["Alone, the slab of ScAlN₂ has states deep in its gap, as a face that isn't fully reconstructed does. Its bare levels, the dipole and the work may therefore be far from a real surface's, and so may the line-up where the crystals hardly bond.", "r²SCAN inverts InGaSb₂'s bands, at least with spin–orbit coupling, so its shifts are those of its p and s levels at Γ, which were told apart once beforehand. Its edges are less sure for that.", "The joined cell has rearranged, moving an atom of Sb in InGaSb₂ by 1.4 Å, and another search could end elsewhere."]}, "run_times": ["structure search with the learned potential PET-MAD and D3 (272 atoms): 951 s on 16 vCPUs (AMD EPYC).", "r²SCAN+rVV10 potentials and edges of a bulk crystal in our DFT code, 2 runs (4 to 8 atoms): 4 s each on 16 vCPUs (AMD EPYC).", "HSE06 band edges of a bulk crystal in our DFT code, 2 runs (4 to 8 atoms): 5 to 6 s each on 16 vCPUs (AMD EPYC).", "r²SCAN+rVV10 relaxation of a slab in our DFT code, 7 runs (80 to 272 atoms): 127 to 2,094 s each on 16 vCPUs (AMD EPYC, Intel Xeon).", "r²SCAN+rVV10 single point of a slab in our DFT code, 3 runs (272 atoms): 440 to 778 s each on 60 vCPUs (Intel Xeon).", "r²SCAN+rVV10 single point of a slab in our DFT code, 4 runs (80 to 192 atoms): 98 to 157 s each on 16 vCPUs (AMD EPYC).", "r²SCAN+rVV10 relaxation of a slab in our DFT code (272 atoms): 5,196 s on 16 vCPUs (AMD EPYC)."]}